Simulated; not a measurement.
{"material": "Fm-3m Rh(111) on R-3m KYS₂(0001)", "family": "metals on semiconductors and insulators", "design": {"substrate": "KYS2", "film": "Rh", "fit": 1}, "method": "One abrupt interface between two stoichiometric slabs in vacuum, at 0 K, with the film strained to the substrate. Indices are on the axes of each space group's standard setting. Each crystal was relaxed beforehand in r²SCAN+rVV10 in VASP. The learned potential PET-MAD ranked its faces and endings, and with D3 chose the arrangement, and but for magnetic metals and some other magnets set the film's thinning and inner displacements and each slab's far face, which DFT holds as they are. r²SCAN+rVV10 in our DFT code (PAW, 480 eV, dipole correction) relaxed up to 6 Å on each side of the interface, and the same atoms of each slab alone, for up to three pairs of endings. The values are those of the pair with the highest work of separation less the cost of its two cuts, which is the potential's less what the bare slabs gain in DFT. Band edges are those of the unstrained bulk crystals in HSE06, plus any spin–orbit shift from r²SCAN in VASP, lined up by the atoms' potentials in each slab's middle, and followed to the interface along any field there.", "check_against_measurements": {"summary": "The barriers were compared with published measurements on 249 pairs, whatever face was measured and with a pair's two barriers related by its measured gap, and were 0.45 eV off for electrons and 0.53 for holes (root mean square), with the largest misses on wide gaps. Their differences between two substrates under one metal beat predicting none, though for electrons only narrowly without the gaps of over 5 eV, but those between two metals on one substrate didn't: they were 0.44 eV off against 0.38, though 70% of those measured at 0.2 eV or more had the right sign. The works were compared with those of 62 pairs, mostly from liquid drops on ceramics or glass and then raised by 28% (the median by which the solid metals' calculated surface energies exceed their liquids' measured surface tensions), and were 0.76 J/m² too high on average, most of all on nitrides, SiC and diamond, and their differences were worse than predicting none (1.04 against 0.54 J/m²). The dipole is unchecked. Where two metals' barriers were calculated to differ by 0.65 eV or more, the measured difference was typically a third of that, so a ranking of metals is the calculation's, and may not hold in real contacts. The 25 electron barriers that were calculated at 0.6 eV or less, with 1.5 eV or more for holes, were 0.5 eV too low on average. About a fifth of the library was added after this comparison: most of its magnets, ordered alloys and semimetals, every crystal of over 24 atoms, and those with Pr, Nd or a noble gas. Eleven electron barriers with those metals, seven of them Cr's, were then 0.77 eV off, or 0.43 without Cr on BN, which was 2.2 eV too low. Three more were stopped unfinished.", "properties": {"electron barrier": {"bar": "missed, with an error in a change of substrate of 0.63 eV, against a bar of 0.40 and 1.31 for predicting no change", "least_change_taken_as_resolved": "0.65 eV"}, "hole barrier": {"bar": "missed, with an error in a change of substrate of 0.80 eV, against a bar of 0.40 and 1.71 for predicting no change", "least_change_taken_as_resolved": "0.8 eV"}}, "failed": {"a barrier's change between two metals on one substrate": "an error of 0.44 eV, against a bar of 0.40 and 0.38 for predicting no change", "work of separation": "an error in a change of 1.04 J/m², against a bar of 0.45 and 0.54 for predicting no change"}}, "known_limit": "Against measurements of liquid metals on crystals with a gap, this method's works of separation did worse than predicting no change. They are those of ideal, clean faces, and can be many times the measured ones, above all on diamond, SiC and nitrides. Our DFT code often warns that a k-mesh, which is shifted off Γ, lacks the crystal's symmetry. For 107 bulk crystals with that warning, the HSE06 gaps were within 0.1 eV of VASP's. Its effect on the slabs is untested.", "warnings": ["Nothing tests how far the two crystals would react in time, or whether this interface could be grown. Other faces, endings or oxygen contents can give very different values."], "caution": "Some of these results are doubtful; see the notes after them.", "substrate": {"formula": "KYS2", "space_group": "R-3m", "lattice_lengths_A": [4.027, 4.027, 21.817], "face": "(0001)", "cells_in_the_ending": 2, "outer_planes_before_relaxing": "K, S₂ at 2.2 Å", "on_the_relaxed_bare_face": "each element's outermost atom lies at a depth of 0.0 Å for K, 1.8 Å for S and 3.3 Å for Y", "hse06_gap_eV": 3.25, "r2scan_rvv10_gap_without_spin_orbit_coupling_eV": 2.68, "spin_orbit_coupling_included": true, "bare_ionisation_energy_eV": 2.45, "bare_electron_affinity_eV": -0.8}, "film": {"formula": "Rh", "space_group": "Fm-3m", "lattice_lengths_A": [3.795, 3.795, 3.795], "face": "(111)", "cells_in_the_ending": 1, "outer_planes_before_relaxing": "Rh, Rh at 2.2 Å", "note": "The lattice lengths are the unstrained crystal's, and the bare levels the strained film's.", "bare_work_function_eV": 5.22}, "fit": "9 cells of Rh(111) on 4 of KYS₂(0001), with [1-10] along [1-210], in 56.2 Å² and 102 atoms; the film is strained by +0.1% and +0.1% in the plane and +0.2% along its normal", "values": {"electron_barrier_eV": 2.94, "hole_barrier_eV": 0.31, "work_of_separation_J_per_m2": 0.44, "shortest_distance_across_A": 3.28, "interface_dipole_eV": 3.08}, "standard_errors": {"electron_barrier_eV": 0.2, "hole_barrier_eV": 0.2, "interface_dipole_eV": 0.2}, "definitions": {"electron_barrier_eV": "The substrate's conduction edge less the Fermi level.", "hole_barrier_eV": "The Fermi level less the substrate's valence edge.", "work_of_separation_J_per_m2": "The energy to part the interface into two relaxed slabs, with the film still strained.", "shortest_distance_across_A": "The shortest distance between an atom of the substrate and one of the film.", "interface_dipole_eV": "How far joining raises the film's levels against the substrate's, from where a common vacuum level puts them.", "standard_errors": "Rough allowances for tied endings, a field in a slab, charge in r²SCAN's bands or a semimetal's gap on the k-mesh. They aren't statistical, and leave out the method's own error."}, "search": ["the learned potential PET-MAD, with D3's dispersion, relaxed 32 placings, and has a work of separation of 0.57 J/m² for this one", "KYS₂(0001) is made neutral by a partly filled outer plane, and ends, before relaxing and in 2 cells of its face, in K, S₂ at 2.2 Å"], "other_endings": [], "bonding": "shortest distance across 3.28 Å (Rh–K, the film's atom first); contacts within 1.17 times their covalent radii and 0.7 Å of both atoms' shortest: Rh–K 10.7 per nm² at 3.28–3.68 Å", "structure": {"cell_A": [[-8.053, 0.0, 0.0], [4.027, -6.974, 0.0], [0.0, 0.0, 50.4]], "symbols": "K S S Y Y S S K K S S Y Y S S K K S S Y Y S S K K S S Y Y S S K K S S Y Y S S K K S S Y Y S S K Rh Rh Rh Rh Rh Rh Rh Rh Rh Rh Rh Rh Rh Rh Rh Rh Rh Rh Rh Rh Rh Rh Rh Rh Rh Rh Rh Rh Rh Rh Rh Rh Rh Rh Rh Rh Rh Rh Rh Rh Rh Rh Rh Rh Rh Rh Rh Rh Rh Rh Rh Rh Rh Rh", "substrate_atoms": 48, "positions_from_the_learned_potential_A": [[-2.04, -3.5, 7.65], [-4.02, -4.64, 9.52], [-2.02, -1.17, 9.48], [0.02, -2.32, 10.96], [-4.05, -2.34, 11.01], [-2.0, -3.48, 12.48], [-0.02, -0.01, 12.48], [-2.01, -1.16, 14.61], [-4.03, -4.65, 14.61], [-4.03, -2.32, 16.76], [0.0, -2.32, 16.76], [-6.04, -3.49, 18.24], [-2.01, -3.49, 18.24], [-2.01, -1.16, 19.73], [-4.03, -4.65, 19.73], [0.0, -2.32, 21.88], [-4.03, -2.32, 21.88], [-2.03, -3.49, 23.94], [-6.03, -3.48, 23.94], [-4.05, -4.66, 25.51], [-2.0, -1.15, 25.46], [-0.01, -2.32, 26.89], [-4.02, -2.31, 26.93], [-1.99, -3.47, 28.89], [-4.05, -0.02, 7.65], [-6.03, -1.16, 9.52], [-0.01, -4.65, 9.48], [2.03, -5.81, 10.96], [-2.03, -5.82, 11.01], [0.01, -6.96, 12.48], [2.0, -3.5, 12.48], [0.0, -4.65, 14.61], [-6.04, -1.16, 14.61], [-2.01, -5.81, 16.76], [2.01, -5.81, 16.76], [-8.05, -0.0, 18.24], [-4.03, -0.0, 18.24], [-0.0, -4.65, 19.73], [-6.04, -1.16, 19.73], [2.01, -5.81, 21.88], [-2.01, -5.81, 21.88], [-4.04, -0.0, 23.93], [-4.02, -6.96, 23.94], [-6.06, -1.17, 25.51], [0.01, -4.64, 25.46], [2.0, -5.81, 26.91], [-2.01, -5.8, 26.93], [-0.0, -6.96, 28.89], [-1.22, -5.82, 42.75], [-2.56, -6.6, 40.61], [-5.25, -0.39, 38.45], [-1.22, -5.82, 36.25], [-2.57, -6.6, 34.09], [-5.25, -0.4, 31.97], [-3.9, -5.82, 42.75], [2.81, -6.6, 40.61], [0.12, -0.39, 38.45], [-3.91, -5.82, 36.25], [2.81, -6.59, 34.08], [0.13, -0.39, 31.93], [1.47, -5.82, 42.75], [0.12, -6.6, 40.61], [-2.56, -0.39, 38.45], [1.47, -5.82, 36.25], [0.12, -6.59, 34.08], [-2.55, -0.4, 31.96], [-2.56, -3.5, 42.75], [-3.91, -4.27, 40.61], [-2.56, -5.04, 38.45], [-2.56, -3.5, 36.25], [-3.91, -4.27, 34.07], [-2.56, -5.05, 31.94], [-5.24, -3.5, 42.75], [1.46, -4.27, 40.61], [2.81, -5.04, 38.45], [-5.25, -3.5, 36.25], [1.47, -4.27, 34.08], [2.8, -5.05, 31.92], [0.12, -3.5, 42.75], [-1.22, -4.27, 40.61], [0.12, -5.04, 38.45], [0.12, -3.5, 36.25], [-1.22, -4.27, 34.08], [0.12, -5.04, 31.95], [-3.9, -1.17, 42.75], [-5.25, -1.95, 40.61], [-3.9, -2.72, 38.45], [-3.91, -1.17, 36.25], [-5.25, -1.95, 34.08], [-3.9, -2.72, 31.94], [-6.59, -1.17, 42.75], [0.12, -1.95, 40.61], [1.46, -2.72, 38.45], [-6.59, -1.17, 36.25], [0.13, -1.94, 34.08], [1.47, -2.72, 31.93], [-1.22, -1.17, 42.75], [-2.56, -1.95, 40.61], [-1.22, -2.72, 38.45], [-1.22, -1.17, 36.25], [-2.57, -1.95, 34.09], [-1.22, -2.72, 31.97]], "relaxed_positions_A": [[-2.04, -3.5, 7.65], [-4.02, -4.64, 9.52], [-2.02, -1.17, 9.48], [0.02, -2.32, 10.96], [-4.05, -2.34, 11.01], [-2.0, -3.48, 12.48], [-0.02, -0.01, 12.48], [-2.01, -1.16, 14.61], [-4.03, -4.65, 14.61], [-4.03, -2.32, 16.76], [0.0, -2.32, 16.76], [-6.04, -3.49, 18.24], [-2.01, -3.49, 18.24], [-2.01, -1.16, 19.73], [-4.03, -4.65, 19.73], [0.0, -2.32, 21.88], [-4.03, -2.32, 21.88], [-2.02, -3.49, 24.0], [-6.03, -3.48, 24.0], [-4.05, -4.66, 25.53], [-2.0, -1.15, 25.48], [-0.01, -2.33, 26.93], [-4.02, -2.31, 26.95], [-2.01, -3.48, 28.9], [-4.05, -0.02, 7.65], [-6.03, -1.16, 9.52], [-0.01, -4.65, 9.48], [2.03, -5.81, 10.96], [-2.03, -5.82, 11.01], [0.01, -6.96, 12.48], [2.0, -3.5, 12.48], [0.0, -4.65, 14.61], [-6.04, -1.16, 14.61], [-2.01, -5.81, 16.76], [2.01, -5.81, 16.76], [-8.05, 0.0, 18.24], [-4.03, 0.0, 18.24], [0.0, -4.65, 19.73], [-6.04, -1.16, 19.73], [2.01, -5.81, 21.88], [-2.01, -5.81, 21.88], [-4.04, -0.0, 23.99], [-4.02, -6.96, 24.0], [-6.06, -1.17, 25.52], [0.01, -4.64, 25.48], [2.0, -5.81, 26.94], [-2.01, -5.8, 26.95], [-0.0, -6.96, 28.91], [-1.22, -5.83, 42.8], [-2.56, -6.6, 40.66], [-5.24, -0.4, 38.5], [-1.23, -5.82, 36.3], [-2.56, -6.6, 34.13], [-5.25, -0.4, 31.99], [-3.9, -5.83, 42.8], [2.81, -6.6, 40.66], [0.12, -0.4, 38.5], [-3.92, -5.82, 36.3], [2.81, -6.6, 34.12], [0.13, -0.4, 31.97], [1.47, -5.83, 42.8], [0.12, -6.6, 40.66], [-2.56, -0.4, 38.5], [1.45, -5.82, 36.29], [0.13, -6.6, 34.12], [-2.56, -0.4, 31.98], [-2.56, -3.5, 42.8], [-3.9, -4.28, 40.66], [-2.56, -5.05, 38.5], [-2.57, -3.49, 36.3], [-3.9, -4.28, 34.12], [-2.56, -5.06, 31.98], [-5.24, -3.5, 42.8], [1.46, -4.28, 40.66], [2.81, -5.05, 38.5], [-5.26, -3.49, 36.3], [1.47, -4.28, 34.12], [2.81, -5.05, 31.96], [0.13, -3.5, 42.8], [-1.22, -4.28, 40.66], [0.12, -5.05, 38.5], [0.11, -3.49, 36.29], [-1.22, -4.28, 34.12], [0.12, -5.05, 31.98], [-3.9, -1.18, 42.8], [-5.25, -1.95, 40.66], [-3.9, -2.72, 38.5], [-3.92, -1.17, 36.3], [-5.24, -1.95, 34.12], [-3.9, -2.72, 31.97], [-6.59, -1.18, 42.8], [0.12, -1.95, 40.66], [1.47, -2.72, 38.5], [-6.6, -1.17, 36.3], [0.13, -1.95, 34.12], [1.47, -2.73, 31.96], [-1.22, -1.18, 42.8], [-2.56, -1.95, 40.66], [-1.22, -2.72, 38.5], [-1.23, -1.17, 36.29], [-2.56, -1.95, 34.13], [-1.22, -2.72, 31.99]], "largest_force_eV_per_A": 0.03}, "notes_on_the_results": {"warnings": ["KYS₂'s bare levels, and so the dipole, are those of its partly filled plane, and may be far from a real surface's. So may the line-up, where the crystals hardly bond.", "The Fermi level has reached r²SCAN's own valence band, whose carriers hold it back, so the barriers are less sure. The edges are read just behind the relaxed atoms."]}, "run_times": ["structure search with the learned potential PET-MAD and D3 (102 atoms): 87 s on 16 vCPUs (Intel Xeon).", "r²SCAN+rVV10 potentials and edges of a bulk crystal in our DFT code (4 atoms): 8 s on 16 vCPUs (Intel Xeon).", "HSE06 band edges of a bulk crystal in our DFT code (4 atoms): 9 s on 16 vCPUs (AMD EPYC).", "r²SCAN+rVV10 relaxation of a slab in our DFT code, 3 runs (48 to 102 atoms): 37 to 725 s each on 16 vCPUs (AMD EPYC, Intel Xeon).", "r²SCAN+rVV10 single point of a slab in our DFT code (102 atoms): 657 s on 60 vCPUs (Intel Xeon).", "r²SCAN+rVV10 single point of a slab in our DFT code, 2 runs (48 to 54 atoms): 60 to 134 s each on 16 vCPUs (AMD EPYC, Intel Xeon)."]}